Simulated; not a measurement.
{"property": "how strain changes a point defect's energies", "host": "4H-SiC", "formula": "SiC", "defect": "N on a site of C paired with O on a site of C", "symbol": "N_C–O_C", "method": "Plane-wave PAW DFT, in a supercell of 400 sites with one k-point at Γ, Gaussian smearing of 0.01 eV and no symmetry, at 0 K and without vibrations, dispersion or spin–orbit coupling. Each charge starts from its own lowest site, structure and spin, which a search of many sites, rebonded shapes and random moves had found in r²SCAN and HSE06, without strain and with an older build. HSE06 relaxed the atoms to 0.005 eV/Å without strain, and to 0.01 at each strain of the series. DD-r²SCAN and r²SCAN each moved the atoms again, without strain. Each method has its own lattice and elastic constants, and its cutoff's middle is 510 eV in HSE06, 570 eV in DD-r²SCAN and 570 eV in r²SCAN. DD-r²SCAN is a dielectric-dependent global hybrid on r²SCAN, whose 15.1% of exact exchange is the inverse of r²SCAN's optical permittivity. G₀W₀ gives only the slope of the host's gap, on r²SCAN's orbitals and lattice and among 6×6×2 k-points. Each relaxed cell was searched for lower electronic states, with an open shell's net spin held. A strained one starts from the unstrained structure and magnetic order, so another form may come lower under strain. Dipoles come from the stress less the perfect supercell's, averaged over the defect's own symmetry. Charged formation energies have Kumagai and Oba's correction, with r²SCAN's static permittivity and its slope in the strain. Their dipoles take the band edge's own slope, in place of the program's estimated offset.", "known_error": "Against measurements, and as a share of their mean size, HSE06 missed the volumes of 12 dopants in Si, Ge, GaAs and diamond by 20% on average, the pressure shifts of 16 levels in Si, Ge, GaAs and InP by 19%, and the traceless dipoles of 6 defects in Si and diamond by 26%, with every clear sign right. Most of those levels' shifts are largely the band's own. No other host was checked, and so no oxide or nitride.", "definitions": "Strain and stress are positive in tension. The conventional cell's a lies along x and its b in the plane of x and y, and tensors are listed as xx, yy, zz, yz, xz and xy. The elastic dipole is minus the formation energy's slope in the strain, with the atoms' chemical potentials fixed. The relaxation volume is that energy's slope in the pressure, where 1 Å³ is 6.24 meV/GPa. It's the crystal's change of volume at a fixed number of sites. An atom's listed neighbours are only its nearest, and may leave out bonds that are over about a tenth longer. A charged defect's values depend on where its electrons go, and have the Fermi level tied to the valence band's top unless they name the conduction band. Where a strain splits either edge, dipoles and slopes take its mean, while the series takes the highest valence state and the lowest conduction one. Under biaxial strain the crystal is a film on the named plane with a free face, and under uniaxial stress a bar along the named direction with free sides, both by linear elasticity. Slopes are for the printed orientation under each equivalent plane or direction. The series takes at each sign the one that lowers the energy most, as if the defect could turn. Each charge is oriented and turned by itself, so the difference of two charges' printed slopes needn't be a level's. The values hold only for the printed form and its copies under the host's symmetry. Any form on an unlike site or along an unlike bond (basal instead of along c, or the reverse) wasn't strained, though it can lie close in energy and have slopes of the other sign.", "notes": ["At the charge +2: In the search this pair lay above its separated parts at every Fermi level, so it isn't bound, and would last only while they can't move.", "By the search it can also take the charge +3, at which it wasn't strained."], "host_crystal": {"space_group": "P6_3mc", "a_b_c_Å": {"HSE06": [3.073, 3.073, 10.056], "DD-r²SCAN": [3.069, 3.069, 10.048], "r²SCAN": [3.078, 3.078, 10.077]}, "volume_per_atom_Å3": {"HSE06": 10.28, "DD-r²SCAN": 10.25, "r²SCAN": 10.33}, "bulk_modulus_GPa": {"HSE06": 232, "DD-r²SCAN": 235, "r²SCAN": 227}, "elastic_constants_in_HSE06_GPa": {"C11": 528, "C12": 115, "C13": 57, "C33": 577, "C44": 171, "C66": 207}, "band_gap_eV": {"HSE06": 3.15, "DD-r²SCAN": 3.51, "r²SCAN": 2.61}, "gap_under_pressure_meV_per_GPa": {"HSE06": 2.3, "DD-r²SCAN": 3.0, "r²SCAN": 2.3, "G₀W₀": 4.4}, "dipole_to_add_per_unit_charge_for_the_conduction_band_in_HSE06_eV": [-2.6, -2.6, 6.8, 0.0, 0.0, 0.0]}, "states": [{"charge": 2, "net_spin_μB": 1, "structure_in_HSE06": {"point_group_within_0.04_Å": "1", "in_words": "One O has 3 Si at 1.82 to 1.84 Å, and lies 0.48 Å from a site of C, which in the perfect crystal has 4 neighbours at a mean 1.88 Å. One N has 4 Si at 1.85 to 1.91 Å, and lies on a site of C, which in the perfect crystal has 4 neighbours at a mean 1.88 Å. The largest moments, in μB, are 0.42 on Si and 0.10 on O.", "nearest_atoms_Å": ["O 1.78 0.10 -0.09", "N -1.78 -0.10 0.09", "Si 1.46 -0.06 -1.88", "Si 3.04 -0.98 0.69", "Si 1.44 1.74 0.70", "Si -0.35 -1.06 0.78", "Si -3.30 -1.01 0.72", "Si -1.70 1.69 0.71", "Si -1.70 -0.09 -1.82"]}, "Bader_charges_and_volumes_in_HSE06": "O -1.73 e and 12.4 Å³; N -2.41 e and 14.4 Å³; the perfect host's C -2.87 e and 16.3 Å³; the perfect host's Si +2.87 e and 4.3 Å³", "elastic_dipole_eV": {"HSE06": [9.4, -1.7, -12.4, -2.1, -4.1, 4.6], "DD-r²SCAN": [9.6, -1.9, -12.7, -2.3, -4.3, 4.9], "r²SCAN": [9.8, -1.1, -12.0, -2.1, -4.0, 4.6]}, "relaxation_volume_Å3": {"HSE06": -1.1, "DD-r²SCAN": -1.2, "r²SCAN": -0.8}, "relaxation_volume_with_the_Fermi_level_at_the_conduction_band_Å3": {"HSE06": -0.4, "DD-r²SCAN": -0.2, "r²SCAN": -0.1}, "slopes_of_the_formation_energy": {"meV_per_%_of_biaxial_strain": {"(0 0 1)": {"HSE06": -101, "DD-r²SCAN": -101, "r²SCAN": -108}}, "meV_per_%_of_strain_under_uniaxial_stress": {"[1 0 0]": {"HSE06": -107, "DD-r²SCAN": -110, "r²SCAN": -109}, "[1 1 0]": {"HSE06": -54, "DD-r²SCAN": -56, "r²SCAN": -59}, "[0 1 0]": {"HSE06": 41, "DD-r²SCAN": 45, "r²SCAN": 38}}}}, {"charge": 1, "net_spin_μB": 0, "structure_in_HSE06": {"point_group_within_0.1_Å": "1", "in_words": "One O has 3 Si at 1.78 to 1.82 Å, and lies 0.61 Å from a site of C, which in the perfect crystal has 4 neighbours at a mean 1.88 Å. One N has 3 Si at 1.80 to 1.81 Å, and lies 0.19 Å from a site of C, which in the perfect crystal has 4 neighbours at a mean 1.88 Å. The host's other largest moves are Si by 0.70 Å.", "nearest_atoms_Å": ["O -0.59 -1.29 -0.10", "N 0.59 1.29 0.10", "Si 0.57 -2.33 0.77", "Si 1.98 0.37 0.77", "Si -1.00 -1.42 -1.84", "Si 0.48 1.25 -1.70", "Si 0.46 2.96 0.77", "Si -1.59 -0.16 0.92"]}, "Bader_charges_and_volumes_in_HSE06": "O -1.75 e and 12.0 Å³; N -2.34 e and 15.0 Å³", "elastic_dipole_eV": {"HSE06": [16.6, -9.9, -3.5, -6.9, -10.3, 2.1], "DD-r²SCAN": [17.1, -10.4, -3.6, -7.1, -10.7, 2.3], "r²SCAN": [16.9, -9.7, -3.2, -6.8, -10.4, 2.0]}, "relaxation_volume_Å3": {"HSE06": 0.7, "DD-r²SCAN": 0.7, "r²SCAN": 0.9}, "relaxation_volume_with_the_Fermi_level_at_the_conduction_band_Å3": {"HSE06": 1.1, "DD-r²SCAN": 1.2, "r²SCAN": 1.3}, "slopes_of_the_formation_energy": {"meV_per_%_of_biaxial_strain": {"(0 0 1)": {"HSE06": -73, "DD-r²SCAN": -74, "r²SCAN": -78}}, "meV_per_%_of_strain_under_uniaxial_stress": {"[1 0 0]": {"HSE06": -189, "DD-r²SCAN": -195, "r²SCAN": -191}, "[1 1 0]": {"HSE06": 29, "DD-r²SCAN": 30, "r²SCAN": 28}, "[0 1 0]": {"HSE06": 73, "DD-r²SCAN": 77, "r²SCAN": 70}}}}, {"charge": -1, "net_spin_μB": 0, "structure_in_HSE06": {"point_group_within_0.1_Å": "1", "in_words": "One N has 3 Si at 1.74 to 1.79 Å, and lies 0.37 Å from a site of C, which in the perfect crystal has 4 neighbours at a mean 1.88 Å. One O lies between the sites, with 2 Si at 1.64 to 1.66 Å. A site of C, which in the perfect crystal has 4 neighbours at a mean 1.88 Å, is empty, with 1 Si at 1.63 Å, 2 Si at 1.85 to 1.86 Å and 1 Si at 2.02 Å from its middle. The host's other largest moves are Si by 0.68 Å.", "nearest_atoms_Å": ["N -0.21 -1.16 -1.54", "O 0.42 0.20 0.41", "Si -0.12 1.53 -0.39", "Si 1.46 -0.07 1.67", "Si -0.20 -0.88 -3.26", "Si -1.70 -1.72 -0.78", "Si 1.29 -1.72 -0.76", "Si -0.28 2.74 1.60", "Si -1.75 0.19 1.81"]}, "Bader_charges_and_volumes_in_HSE06": "N -2.36 e and 14.4 Å³; O -1.73 e and 11.1 Å³", "elastic_dipole_eV": {"HSE06": [8.0, 15.4, -2.6, 1.4, -2.2, -3.4], "DD-r²SCAN": [8.6, 15.9, -2.7, 1.6, -2.4, -3.9], "r²SCAN": [8.3, 15.5, -2.4, 1.7, -2.2, -3.9]}, "relaxation_volume_Å3": {"HSE06": 4.7, "DD-r²SCAN": 4.9, "r²SCAN": 5.0}, "relaxation_volume_with_the_Fermi_level_at_the_conduction_band_Å3": {"HSE06": 4.4, "DD-r²SCAN": 4.5, "r²SCAN": 4.6}, "slopes_of_the_formation_energy": {"meV_per_%_of_biaxial_strain": {"(0 0 1)": {"HSE06": -239, "DD-r²SCAN": -250, "r²SCAN": -243}}, "meV_per_%_of_strain_under_uniaxial_stress": {"[1 0 0]": {"HSE06": -50, "DD-r²SCAN": -56, "r²SCAN": -54}, "[1 1 0]": {"HSE06": -81, "DD-r²SCAN": -81, "r²SCAN": -78}, "[0 1 0]": {"HSE06": -152, "DD-r²SCAN": -162, "r²SCAN": -159}}}}], "levels": [{"transition": "(+2/+1)", "notes": ["These charges' lowest forms are different centres, on unlike sites, along unlike axes or with their parts exchanged. So this level and its shifts hold only if the defect can move from one to the other."], "above_the_valence_band_eV": {"HSE06": 1.69, "DD-r²SCAN": 1.87, "r²SCAN": 1.34}, "growth_of_its_distance_from_the_valence_band_meV_per_GPa": {"HSE06": 11, "DD-r²SCAN": 12, "r²SCAN": 11}, "growth_of_its_distance_from_the_conduction_band_meV_per_GPa": {"HSE06": -9, "DD-r²SCAN": -9, "r²SCAN": -9}}, {"transition": "(+1/-1)", "notes": ["These charges' lowest forms are different centres, on unlike sites, along unlike axes or with their parts exchanged. So this level and its shifts hold only if the defect can move from one to the other."], "above_the_valence_band_eV": {"HSE06": 2.85, "DD-r²SCAN": 3.01, "r²SCAN": 2.41}, "growth_of_its_distance_from_the_valence_band_meV_per_GPa": {"HSE06": 13, "DD-r²SCAN": 13, "r²SCAN": 13}, "growth_of_its_distance_from_the_conduction_band_meV_per_GPa": {"HSE06": -10, "DD-r²SCAN": -10, "r²SCAN": -10}}], "agreement_of_the_methods": "Each of the defect's volumes and slopes has 3 methods. Of the 21 that aren't close to zero, they agree on every sign, and their range is a median 6% of the largest size. They agree on the order of the charges' volumes.", "series_in_HSE06": {"hydrostatic_pressure": {"volume_change_%": [-1.5, 0.0, 1.5], "pressure_GPa": [3.6, 0.0, -3.38], "band_gap_eV": [3.153, 3.146, 3.138], "charge_+2": {"change_in_formation_energy_meV": [-24, 0, 23], "the_same_at_the_conduction_band_meV": [-11, 0, 7], "mean_distance_from_O_to_its_3_nearest_Si_Å": [1.825, 1.833, 1.842], "mean_distance_from_N_to_its_4_nearest_Si_Å": [1.874, 1.884, 1.894]}, "charge_+1": {"change_in_formation_energy_meV": [14, 0, -17], "the_same_at_the_conduction_band_meV": [21, 0, -25], "mean_distance_from_O_to_its_3_nearest_Si_Å": [1.789, 1.798, 1.806], "mean_distance_from_N_to_its_3_nearest_Si_Å": [1.798, 1.802, 1.807]}, "charge_-1": {"change_in_formation_energy_meV": [100, 0, -105], "mean_distance_from_N_to_its_3_nearest_Si_Å": [1.757, 1.764, 1.77], "mean_distance_from_O_to_its_2_nearest_Si_Å": [1.647, 1.65, 1.652]}, "(+2/+1)_between_different_centres_above_the_valence_band_eV": [1.73, 1.692, 1.652], "(+1/-1)_between_different_centres_above_the_valence_band_eV": [2.898, 2.855, 2.811]}, "biaxial_strain_on_(0 0 1)": {"strain_%": [-2.0, -1.0, 0.0, 1.0, 2.0], "stress_GPa": [-13.7, -6.58, 0.0, 6.06, 11.62], "volume_change_per_unit_strain": 1.8, "band_gap_eV": [2.986, 3.073, 3.146, 3.145, 3.042], "rise_of_the_valence_top_beyond_its_mean_slope_meV": [13, 3, 0, 64, 161], "charge_+2": {"change_in_formation_energy_meV": [191, 100, 0, 15, 81], "the_same_at_the_conduction_band_meV": [-129, -47, 0, 13, -127], "mean_distance_from_O_to_its_3_nearest_Si_Å": [1.822, 1.827, 1.833, 1.84, 1.848], "mean_distance_from_N_to_its_4_nearest_Si_Å": [1.864, 1.874, 1.884, 1.895, 1.906]}, "charge_+1": {"change_in_formation_energy_meV": [97, 63, 0, -25, -40], "the_same_at_the_conduction_band_meV": [-63, -10, 0, -26, -144], "mean_distance_from_O_to_its_3_nearest_Si_Å": [1.784, 1.791, 1.798, 1.805, 1.813], "mean_distance_from_N_to_its_3_nearest_Si_Å": [1.805, 1.802, 1.802, 1.804, 1.807]}, "charge_-1": {"change_in_formation_energy_meV": [301, 198, 0, -332, -757], "mean_distance_from_N_to_its_3_nearest_Si_Å": [1.744, 1.756, 1.764, 1.771, 1.778], "mean_distance_from_O_to_its_2_nearest_Si_Å": [1.673, 1.654, 1.65, 1.646, 1.643]}, "(+2/+1)_between_different_centres_above_the_valence_band_eV": [1.598, 1.655, 1.692, 1.653, 1.571], "(+1/-1)_between_different_centres_above_the_valence_band_eV": [2.957, 2.923, 2.855, 2.701, 2.496]}, "uniaxial_stress_along_[1 0 0]_unless_another_is_named": {"strain_%": [-1.0, 0.0, 1.0], "stress_GPa": [-5.12, 0.0, 4.87], "volume_change_per_unit_strain": 0.71, "band_gap_eV": [3.04, 3.146, 3.069], "rise_of_the_valence_top_beyond_its_mean_slope_meV": [55, 0, 50], "charge_+2": {"direction": ["[0 1 0]", null, "[1 0 0]"], "change_in_formation_energy_meV": [65, 0, -13], "the_same_at_the_conduction_band_meV": [-147, 0, -167], "mean_distance_from_O_to_its_3_nearest_Si_Å": [1.826, 1.833, 1.834], "mean_distance_from_N_to_its_4_nearest_Si_Å": [1.879, 1.884, 1.885]}, "charge_+1": {"direction": ["[0 1 0]", null, "[1 0 0]"], "change_in_formation_energy_meV": [-23, 0, -146], "the_same_at_the_conduction_band_meV": [-129, 0, -224], "mean_distance_from_O_to_its_3_nearest_Si_Å": [1.791, 1.798, 1.8], "mean_distance_from_N_to_its_3_nearest_Si_Å": [1.795, 1.802, 1.8]}, "charge_-1": {"direction": ["[1 0 0]", null, "[0 1 0]"], "change_in_formation_energy_meV": [-26, 0, -209], "mean_distance_from_N_to_its_3_nearest_Si_Å": [1.755, 1.764, 1.765], "mean_distance_from_O_to_its_2_nearest_Si_Å": [1.655, 1.65, 1.648]}, "(+2/+1)_between_different_centres_above_the_valence_band_eV": [1.605, 1.692, 1.559], "(+1/-1)_between_different_centres_above_the_valence_band_eV": [2.853, 2.855, 2.824]}}, "run_times": ["HSE06 relaxation and search for lower states of the perfect supercell, in the DFT code (400 atoms): 40 s on one H200.", "HSE06 relaxation and search for lower states, in the DFT code, 3 runs (400 atoms): 40 to 61 s each on one H100.", "HSE06 relaxations and searches for lower states under strain of the perfect supercell, in the DFT code, 2 runs (400 atoms): 72 to 77 s each on one H200.", "HSE06 relaxations and searches for lower states under strain of the perfect supercell, in the DFT code, 2 runs (400 atoms): 73 to 140 s each on one H100.", "HSE06 relaxations and searches for lower states under strain, in the DFT code, 3 runs (400 atoms): 254 to 322 s each on one H100.", "DD-r²SCAN relaxation and search for lower states of the perfect supercell, in the DFT code (400 atoms): 55 s on one H200.", "DD-r²SCAN relaxation and search for lower states, in the DFT code, 3 runs (400 atoms): 54 to 71 s each on one H100.", "r²SCAN relaxation and search for lower states of the perfect supercell, in the DFT code (400 atoms): 135 s on 16 vCPUs (AMD EPYC).", "r²SCAN relaxation and search for lower states, in the DFT code, 3 runs (400 atoms): 206 to 899 s each on 16 vCPUs (AMD EPYC, Intel Xeon)."]}